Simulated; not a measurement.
{"formula": "AgIrF5", "space_group": "C2/c", "property": "effective masses", "method": {"name": "r²SCAN without spin–orbit coupling or phonons, as the bare bands' conductivity masses, averaged over each edge's carriers at 300 K", "program": "The DFT code and BoltzTraP2 26.3.1", "known_error": "We have no test on magnets or on bands as narrow as its electrons' and holes', whose masses depend strongly on the functional, and whose real carriers often hop as small polarons."}, "notes": ["A carrier's mass is the harmonic mean over directions.", "The distance to the next band is the least at one k-point, among the states within 0.1 eV of the edge.", "Spin–orbit coupling on its heavy atoms can change the masses markedly.", "The moments are held in their order, which a real crystal may have lost at 300 K. Another order, even of nearly the same energy, can halve or double a heavy mass.", "Values are capped at 50 mₑ. A heavier mass is only rough, and the interpolation's noise can make it far too light.", "The remaining notes are on the crystal's structure and ground state.", "The magnetic orders were compared without spin–orbit coupling, which is strong on Ir, and can change which is lowest.", "r²SCAN can choose the wrong magnetic order, or give one to a crystal that really has none."], "caution": "Some of these results are doubtful; see the notes after them.", "structure": {"cell": {"a": 8.823, "b": 9.893, "c": 6.282, "beta": 126.71}, "sites": [["Ag", "4e", 0, 0.1277, 0.25], ["Ir", "4c", 0.25, 0.25, 0], ["F", "4e", 0, 0.6595, 0.25], ["F", "8f", 0.1422, 0.084, 0.0154], ["F", "8f", 0.25, 0.3068, 0.2933]], "relaxed_in": "r²SCAN", "starting_structure": "a guess, made by putting other elements into another crystal's structure, and relaxing or resizing it with learned potentials"}, "values": {"electron_mass_mₑ": 9.8, "electron_masses_by_direction_mₑ": {"at 15° from c": 3.7, "at 15° from the normal to the bc plane": 31, "along b": "over 50"}, "electron_density_of_states_mass_mₑ": 11, "effective_density_of_conduction_states_at_300_K_per_cm3": 9.4e+20, "distance_to_the_next_conduction_band_of_its_spin_eV": 0.0, "hole_mass_mₑ": 6.3, "hole_masses_by_direction_mₑ": {"at 3° from the normal to the bc plane": 3.1, "at 3° from c": 6.7, "along b": "over 50"}, "hole_density_of_states_mass_mₑ": 6.3, "effective_density_of_valence_states_at_300_K_per_cm3": 4e+20, "distance_to_the_next_valence_band_of_its_spin_eV": 0.15}, "ground_state": {"method": "r²SCAN", "program": "dft", "energy_above_hull_meV_per_atom": 0, "magnetic_order": "antiferromagnetic", "kind_of_order_is_decided_in_this_method": false}, "notes_on_the_results": {"notes": ["Electrons: 3.68 mₑ at 15° from c, 30.9 at 15° from the normal to the bc plane and 630 along b, with a harmonic mean of 9.81. Their density-of-states mass, with all bands and valleys, is 11.2 mₑ. At the edge's own wavevector, the next band of its spin lies 0.11 eV higher. Among the states within 0.1 eV of the edge, that vertical distance falls to zero.", "Holes: 3.06 mₑ at 3° from the normal to the bc plane, 6.73 at 3° from c and 570 along b, with a harmonic mean of 6.29. Their density-of-states mass, with all bands and valleys, is 6.28 mₑ. At the edge's own wavevector, the next band of its spin lies 0.22 eV lower. Among the states within 0.1 eV of the edge, that vertical distance falls to about 0.15 eV.", "The gap of these bands, 0.44 eV, is well under HSE06's, 2.02, so their edges may be other states than the real ones, or have other shapes.", "The magnetic cell is twice as large as the crystal's primitive cell. That folds the bands, so the next band can be the same one, brought from another wavevector.", "The remaining notes are on the crystal's structure and ground state.", "The magnetic order is undecided, since the lowest states are too close to rank with confidence.", "Without a U, the gap in r²SCAN of a compound with moments on an open d shell can be several times too narrow."]}, "run_times": {"this_property": ["r²SCAN single point with band energies, 5 runs (28 atoms, 84 k-points, spin-polarised): from 29 s (bands at 42 k-points) to 1.9 min (bands at 320 k-points) on 16 vCPUs (AMD EPYC), summing to 6.5 min.", "BoltzTraP2, band interpolation and Boltzmann transport (28 atoms, 18 bands, 371 irreducible k-points): 6 s on 4 vCPUs (Intel Xeon).", "Together these used 1.8 vCPU-hours."]}}